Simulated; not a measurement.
{"formula": "Ac2PtN2", "space_group": "I4/mmm", "property": "orbital make-up of the electronic states", "method": {"name": "r²SCAN, with Löwdin's projections of the states", "program": "our DFT code", "known_error": "In our tests on 61 crystals, our DFT code and VASP agreed within 0.05 eV on a centre and 1 point on a share nine times in ten, but another choice of orbitals often changes a share by 10 to 60% of itself, and typically moves a centre by 0.1 eV, or by 0.3 for an early metal's d and 0.7 for a metal's p."}, "notes": ["Our DFT code projects the states on free atoms' orbitals, made orthogonal by Löwdin's method, and our own script averages over energy, so counts and shares are approximate.", "A shell's centre is the mean energy of the middle 80% of its filled states, over all its element's atoms, and its marks are the means around their 10% and 90% points. Its count includes its share of the bonds, so a formally empty shell has one too.", "What a shell has below the lowest energy that is counted, as in the 2s bands of N, O and F, is left out, so its count can be short.", "Energies are from the valence-band top, and states are counted down to −12 eV. A shell may have gaps between its marks, so its centre is a mean and needn't be a level. Weight in a distant band can pull a mark far out, and the centre too.", "The shares of the highest filled and the lowest empty state are means over any states that are degenerate with them. Those within 0.3 eV can differ, since a flatter band nearby can outweigh that state.", "The rest of the states lies in shells that aren't named, such as most elements' outer s, or in no orbital, as between the atoms. Most metals' empty p shells aren't projected on, so their neighbours' counts and shares take in part of that weight.", "The d shell of Ac is wide enough to take in part of the neighbours' states, so its weight in the filled states can be too high.", "The f shell of Ac is empty in the free atom, so its count is mixed in from other states, and its weight in the filled states depends much on the projection.", "r²SCAN puts the empty f levels of Ac too low, so their share of the lowest empty states can be too high.", "These states are calculated without spin–orbit coupling, which would split Pt 5d, and could mix or swap the make-up of the band edges.", "The remaining notes are on the crystal's structure and ground state.", "The ground state's two gaps alone don't show whether spin–orbit coupling has inverted the bands."], "caution": "The crystal's structure or ground state is in some doubt; see the notes after the results.", "structure": {"cell": {"a": 3.888, "c": 13.005}, "sites": [["Pt", "2a", 0, 0, 0], ["Ac", "4e", 0, 0, 0.3532], ["N", "4e", 0, 0, 0.1634]], "relaxed_in": "r²SCAN", "starting_structure": "a guess, made by putting other elements into another crystal's structure, and relaxing or resizing it with learned potentials"}, "values": {"filled_shells": {"Pt 5d": {"electrons_per_atom": 8.7, "centre_eV": -2.78, "lower_mark_eV": -4.2, "upper_mark_eV": -0.8}, "Ac 6d": {"electrons_per_atom": 1.5, "centre_eV": -2.54, "lower_mark_eV": -4.5, "upper_mark_eV": -0.8}, "Ac 5f": {"electrons_per_atom": 0.4, "centre_eV": -2.27, "lower_mark_eV": -5.9, "upper_mark_eV": -0.5}, "N 2p": {"electrons_per_atom": 3.9, "centre_eV": -2.29, "lower_mark_eV": -4.4, "upper_mark_eV": -0.6}}, "shares_within_0.3_eV_of_the_valence_band_top_percent": {"N 2p": 54, "Pt 5d": 28, "Ac 5f": 9, "Ac 6d": 7, "the rest": 2}, "shares_within_0.3_eV_of_the_conduction_band_bottom_percent": {"Ac 6d": 48, "N 2p": 25, "Ac 5f": 8, "Pt 5d": 6, "the rest": 13}, "shares_of_the_highest_filled_state_percent": {"N 2p": 66, "Pt 5d": 19, "Ac 5f": 11, "Ac 6d": 1, "the rest": 3}, "shares_of_the_lowest_empty_state_percent": {"Ac 6d": 43, "N 2p": 36, "Ac 5f": 5, "Pt 5d": 1, "the rest": 15}}, "ground_state": {"method": "r²SCAN", "program": "our DFT code", "energy_above_hull_meV_per_atom": 0, "magnetic_order": "none"}, "notes_on_the_results": {"notes": ["The remaining notes are on the crystal's structure and ground state.", "In r²SCAN, a gap as narrow as this crystal's is often half the real one, or less."]}, "run_times": {"this_property": ["Our DFT code, r²SCAN single point with density of states (5 atoms, 8×8×8 k-mesh, 15×15×15 k-mesh for the density of states): 42 s on 4 vCPUs (Intel Xeon)."]}}